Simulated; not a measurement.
{"formula": "Sr5Cu3", "space_group": "I4/mcm", "property": "plasma frequency and Fermi velocity", "method": {"name": "r²SCAN", "program": "The DFT code and BoltzTraP2 26.3.1", "known_error": "In our tests on 28 metals, its plasma frequencies missed the measured ones by 13% in the median and were mostly too high, most of all in the magnets Fe and FeSn, at 1.7 and 2.6 times the measured."}, "notes": ["BoltzTraP2 interpolated the bands from 657 irreducible k-points. The sums over the Fermi surface are at 300 K, without spin–orbit coupling. The plasma frequency is Drude's, unscreened. All electrons are taken to have one mean free path λ, which isn't calculated. Correlations that make electrons heavier are left out."], "structure": {"cell": {"a": 8.142, "c": 15.935}, "sites": [["Sr", "4c", 0, 0, 0], ["Sr", "16l", 0.1737, 0.6737, 0.1429], ["Cu", "4a", 0, 0, 0.25], ["Cu", "8h", 0.395, 0.895, 0]], "relaxed_in": "r²SCAN", "starting_structure": "a guess, made by putting other elements into a known structure and scaling its cell"}, "values": {"plasma_frequency_eV": 2.07, "rms_fermi_velocity_1e5_m_per_s": 3.18, "resistivity_times_mean_free_path_1e-16_ohm_m2": 38.8, "lowest_plasma_frequency_eV": 2.02, "highest_plasma_frequency_eV": 2.1, "resistivity_times_mean_free_path_along_best_axis_1e-16_ohm_m2": 37.8, "resistivity_times_mean_free_path_along_worst_axis_1e-16_ohm_m2": 40.9}, "ground_state": {"method": "r²SCAN", "program": "dft", "energy_above_hull_meV_per_atom": 80, "magnetic_order": "none"}, "notes_on_the_results": {"notes": ["The plasma frequency is 2.10 eV in the ab plane and 2.02 along c, with a root mean square of 2.07. On their own k-mesh, these sums have 0.54 states per eV and atom at the Fermi level.", "The resistivity times λ is 37.8 × 10⁻¹⁶ Ω m² in the ab plane and 40.9 along c, with a harmonic mean of 38.8."]}, "run_times": {"this_property": ["r²SCAN single point with band energies, 9 runs (16 atoms, 5×5×5 k-mesh): from 15 s (bands at 20 k-points) to 2.2 min (bands at 657 k-points) on 16 vCPUs (Intel Xeon), summing to 11 min.", "BoltzTraP2, band interpolation and Boltzmann transport, 5 runs (16 atoms, 9 bands): from 3 s (20 irreducible k-points) to 8 s (657 irreducible k-points) on 4 vCPUs (AMD EPYC), summing to 21 s.", "Together these used 2.8 vCPU-hours."]}}